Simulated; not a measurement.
{"formula": "YSiF7", "space_group": "P2_1/c", "property": "elastic stiffness", "method": {"name": "r²SCAN, from the stresses under strains of about 1% with the atoms relaxed, at 0 K", "program": "dft", "known_error": "In our tests of r²SCAN on semiconductors and insulators without moments, the bulk modulus was typically 6% from the measured one (167 crystals), and the shear modulus 4%, mostly too high (57)."}, "notes": ["The constants are the independent ones, in Voigt's notation, with x along a and y in the plane of a and b.", "The first three moduli are a polycrystal's, as Hill's means of Reuss's and Voigt's bounds, and they give the sound speeds and the Debye temperature. The hydrostatic bulk modulus is a single crystal's, in the limit of zero pressure. The minimum conductivity is Cahill's estimate of what vibrations alone would carry in the same solid fully disordered, at high temperature, and isn't the crystal's.", "An elastically stable crystal can still have unstable vibrations.", "The remaining notes are on the crystal's structure and ground state.", "The gap of a halide in r²SCAN is typically 25 to 35% too narrow, by our tests."], "values": {"bulk_modulus_GPa": 71.4, "shear_modulus_GPa": 46.4, "young_modulus_GPa": 114, "poisson_ratio": 0.23, "elastically_stable": true, "elastic_constants_GPa": {"C11": 148, "C12": 43.6, "C13": 56.1, "C22": 91.2, "C23": 46.0, "C33": 134, "C44": 70.9, "C55": 58.4, "C66": 53.7, "C15": 17.8, "C25": -21.5, "C35": 6.5, "C46": -21.2}, "density_g_per_cm3": 3.79, "hydrostatic_bulk_modulus_GPa": 69.0, "bulk_modulus_bounds_GPa": [69.0, 73.9], "shear_modulus_bounds_GPa": [40.9, 51.8], "universal_anisotropy_index": 1.4, "bulk_over_shear_modulus": 1.54, "young_moduli_along_x_y_z_GPa": [107, 58.1, 100], "linear_compressibilities_along_x_y_z_per_TPa": [2.8, 8.4, 3.3], "longitudinal_sound_speed_km_per_s": 5.93, "transverse_sound_speed_km_per_s": 3.5, "mean_sound_speed_km_per_s": 3.87, "debye_temperature_K": 502, "minimum_lattice_thermal_conductivity_W_per_m_K": 1.4}, "structure": {"cell": {"a": 8.498, "b": 5.166, "c": 11.353, "beta": 118.56}, "sites": [["Y", "4e", 0.1901, 0.2384, 0.2622], ["Si", "4e", 0.2772, 0.7417, 0.0427], ["F", "4e", 0.0371, 0.622, 0.7207], ["F", "4e", 0.0516, 0.7357, 0.9549], ["F", "4e", 0.266, 0.5542, 0.1619], ["F", "4e", 0.2721, 0.0083, 0.1268], ["F", "4e", 0.2862, 0.0305, 0.4622], ["F", "4e", 0.2919, 0.5715, 0.4265], ["F", "4e", 0.4973, 0.2345, 0.3662]], "relaxed_in": "r²SCAN", "starting_structure": "a guess, made by putting other elements into another crystal's structure, and relaxing or resizing it with learned potentials"}, "ground_state": {"method": "r²SCAN", "program": "dft", "energy_above_hull_meV_per_atom": 0, "magnetic_order": "none"}, "notes_on_the_results": {"notes": ["The remaining notes are on the crystal's structure and ground state.", "An estimate puts this formula's other structure higher. It rests on a stored DFT result in the DFT code's r²SCAN+rVV10, shifted by a fit to the scale of the DFT code's r²SCAN. Only the shift depends on a structure that a learned potential relaxed."]}, "run_times": {"this_property": ["r²SCAN relaxation in a fixed cell for the elastic constants, 9 runs (36 atoms, 50 k-points): from 18 s (1 step) to 85 s (5 steps) on 16 vCPUs (Intel Xeon), summing to 7.5 min."]}}